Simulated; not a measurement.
{"property": "how strain changes a point defect's energies", "host": "silicon", "formula": "Si", "defect": "C on a site of Si paired with Ga on a site of Si", "symbol": "C_Si–Ga_Si", "method": "Plane-wave PAW DFT, in a supercell of 256 sites with one k-point away from Γ, Gaussian smearing of 0.01 eV and no symmetry, at 0 K and without vibrations, dispersion or spin–orbit coupling. Each charge starts from its own lowest site, structure and spin, which a search of many sites, rebonded shapes and random moves had found in r²SCAN and HSE06, without strain and with an older build. HSE06 relaxed the atoms to 0.005 eV/Å without strain, and to 0.01 at each strain of the series. DD-r²SCAN and r²SCAN each moved the atoms again, without strain. Each method has its own lattice and elastic constants, and its cutoff's middle is 390 eV in HSE06, 450 eV in DD-r²SCAN and 450 eV in r²SCAN. DD-r²SCAN is a dielectric-dependent global hybrid on r²SCAN, whose 8.5% of exact exchange is the inverse of r²SCAN's optical permittivity. G₀W₀ gives only the slope of the host's gap, on r²SCAN's orbitals and lattice and among 6×6×6 k-points, and warned that its gap or screening isn't converged. Each relaxed cell was searched for lower electronic states. A strained one starts from the unstrained structure and magnetic order, so another form may come lower under strain. Dipoles come from the stress less the perfect supercell's, averaged over the defect's own symmetry. Charged formation energies have Kumagai and Oba's correction, with r²SCAN's static permittivity and its slope in the strain. Their dipoles take the band edge's own slope, in place of the program's estimated offset.", "known_error": "Against measurements, and as a share of their mean size, HSE06 missed the volumes of 12 dopants in Si, Ge, GaAs and diamond by 20% on average, the pressure shifts of 16 levels in Si, Ge, GaAs and InP by 19%, and the traceless dipoles of 6 defects in Si and diamond by 26%, with every clear sign right. Most of those levels' shifts are largely the band's own. No other host was checked, and so no oxide or nitride.", "definitions": "Strain and stress are positive in tension. The conventional cell's a lies along x and its b in the plane of x and y, and tensors are listed as xx, yy, zz, yz, xz and xy. The elastic dipole is minus the formation energy's slope in the strain, with the atoms' chemical potentials fixed. The relaxation volume is that energy's slope in the pressure, where 1 Å³ is 6.24 meV/GPa. It's the crystal's change of volume at a fixed number of sites. An atom's listed neighbours are only its nearest, and may leave out bonds that are over about a tenth longer. A charged defect's values depend on where its electrons go, and have the Fermi level tied to the valence band's top unless they name the conduction band. Where a strain splits either edge, dipoles and slopes take its mean, while the series takes the highest valence state and the lowest conduction one. Under biaxial strain the crystal is a film on the named plane with a free face, and under uniaxial stress a bar along the named direction with free sides, both by linear elasticity. Slopes are for the printed orientation under each equivalent plane or direction. The series takes at each sign the one that lowers the energy most, as if the defect could turn.", "notes": [], "host_crystal": {"space_group": "Fd-3m", "a_b_c_Å": {"HSE06": [5.439, 5.439, 5.439], "DD-r²SCAN": [5.438, 5.438, 5.438], "r²SCAN": [5.444, 5.444, 5.444]}, "volume_per_atom_Å3": {"HSE06": 20.11, "DD-r²SCAN": 20.1, "r²SCAN": 20.17}, "bulk_modulus_GPa": {"HSE06": 98, "DD-r²SCAN": 99, "r²SCAN": 97}, "elastic_constants_in_HSE06_GPa": {"C11": 169, "C12": 63, "C44": 81}, "band_gap_eV": {"HSE06": 1.14, "DD-r²SCAN": 1.13, "r²SCAN": 0.77}, "gap_under_pressure_meV_per_GPa": {"HSE06": -17.8, "DD-r²SCAN": -17.0, "r²SCAN": -17.7, "G₀W₀": -15.4}, "dipole_to_add_per_unit_charge_for_the_conduction_band_in_HSE06_eV": [-1.7, -1.7, -1.7, 0.0, 0.0, 0.0]}, "states": [{"charge": -1, "net_spin_μB": 0, "structure_in_HSE06": {"point_group_within_0.04_Å": "3m", "in_words": "One C has 3 Si at 1.96 Å and 1 Ga at 2.14 Å, and lies on a site of Si, which in the perfect crystal has 4 neighbours at a mean 2.35 Å. One Ga has 1 C at 2.14 Å and 3 Si at 2.44 Å, and lies 0.35 Å from a site of Si, which in the perfect crystal has 4 neighbours at a mean 2.35 Å. The host's other largest moves are Si by 0.36 Å, Si by 0.36 Å and Si by 0.36 Å.", "nearest_atoms_Å": ["Ga -0.62 0.62 0.62", "C 0.62 -0.62 -0.62", "Si -0.59 -1.71 -1.71", "Si 1.71 0.59 -1.71", "Si 1.71 -1.71 0.59", "Si 0.55 2.13 2.13", "Si -2.13 2.13 -0.55", "Si -2.13 -0.55 2.13"]}, "Bader_charges_and_volumes_in_HSE06": "C -2.36 e and 19.0 Å³; Ga +0.58 e and 16.8 Å³", "elastic_dipole_eV": {"HSE06": [-13.2, -13.2, -13.2, 0.4, -0.4, -0.4], "DD-r²SCAN": [-13.3, -13.3, -13.3, 0.4, -0.4, -0.4], "r²SCAN": [-13.1, -13.1, -13.1, 0.4, -0.4, -0.4]}, "relaxation_volume_Å3": {"HSE06": -21.6, "DD-r²SCAN": -21.6, "r²SCAN": -21.7}, "relaxation_volume_with_the_Fermi_level_at_the_conduction_band_Å3": {"HSE06": -18.8, "DD-r²SCAN": -18.9, "r²SCAN": -18.9}, "slopes_of_the_formation_energy": {"meV_per_%_of_biaxial_strain": {"(0 0 1), (0 1 0), (1 0 0)": {"HSE06": 166, "DD-r²SCAN": 169, "r²SCAN": 166}}, "meV_per_%_of_strain_under_uniaxial_stress": {"[1 1 0], [1 0 1], [0 1 -1]": {"HSE06": 82, "DD-r²SCAN": 84, "r²SCAN": 82}, "[1 -1 0], [1 0 -1], [0 1 1]": {"HSE06": 73, "DD-r²SCAN": 75, "r²SCAN": 73}}}}], "agreement_of_the_methods": "Each of the defect's volumes and slopes has 3 methods. Of the 5 that aren't close to zero, they agree on every sign, and their range is a median 2% of the largest size.", "series_in_HSE06": {"hydrostatic_pressure": {"volume_change_%": [-1.5, 0.0, 1.5], "pressure_GPa": [1.52, 0.0, -1.42], "band_gap_eV": [1.109, 1.136, 1.162], "charge_-1": {"change_in_formation_energy_meV": [-203, 0, 193], "mean_distance_from_C_to_its_3_nearest_Si_Å": [1.948, 1.958, 1.968], "mean_distance_from_Ga_to_its_1_nearest_C_Å": [2.124, 2.141, 2.156]}}, "biaxial_strain_on_(0 0 1)_unless_another_is_named": {"strain_%": [-2.0, -1.0, 0.0, 1.0, 2.0], "stress_GPa": [-3.92, -1.9, 0.0, 1.8, 3.49], "volume_change_per_unit_strain": 1.26, "band_gap_eV": [0.89, 1.015, 1.136, 0.965, 0.799], "rise_of_the_valence_top_beyond_its_mean_slope_meV": [97, 46, 0, 86, 169], "what_spin–orbit_coupling_would_add_to_that_rise_meV": [0, 0, 0, -14, -16], "charge_-1": {"change_in_formation_energy_meV": [-445, -216, 0, 76, 148], "mean_distance_from_C_to_its_3_nearest_Si_Å": [1.94, 1.949, 1.958, 1.967, 1.975], "mean_distance_from_Ga_to_its_1_nearest_C_Å": [2.115, 2.127, 2.141, 2.153, 2.166]}}, "uniaxial_stress_along_[1 1 0]_unless_another_is_named": {"strain_%": [-1.0, 0.0, 1.0], "stress_GPa": [-1.76, 0.0, 1.7], "volume_change_per_unit_strain": 0.59, "band_gap_eV": [1.027, 1.136, 1.048], "rise_of_the_valence_top_beyond_its_mean_slope_meV": [74, 0, 40], "what_spin–orbit_coupling_would_add_to_that_rise_meV": [-13, 0, -5], "charge_-1": {"direction": ["[1 1 0]", null, "[1 -1 0]"], "change_in_formation_energy_meV": [-158, 0, 32], "mean_distance_from_C_to_its_3_nearest_Si_Å": [1.953, 1.958, 1.961], "mean_distance_from_Ga_to_its_1_nearest_C_Å": [2.138, 2.141, 2.151]}}}, "run_times": ["HSE06 relaxation and search for lower states of the perfect supercell, in the DFT code (256 atoms): 30 s on one H200.", "HSE06 relaxation and search for lower states, in the DFT code (256 atoms): 43 s on one H100.", "HSE06 relaxations and searches for lower states under strain of the perfect supercell, in the DFT code, 2 runs (256 atoms): 59 to 105 s each on one H100.", "HSE06 relaxations and searches for lower states under strain of the perfect supercell, in the DFT code, 2 runs (256 atoms): 61 to 65 s each on one H200.", "HSE06 relaxations and searches for lower states under strain, in the DFT code (256 atoms): 250 s on one H100.", "DD-r²SCAN relaxation and search for lower states of the perfect supercell, in the DFT code (256 atoms): 47 s on one H200.", "DD-r²SCAN relaxation and search for lower states, in the DFT code (256 atoms): 52 s on one H100.", "r²SCAN relaxation and search for lower states of the perfect supercell, in the DFT code (256 atoms): 158 s on 16 vCPUs (AMD EPYC).", "r²SCAN relaxation and search for lower states, in the DFT code (256 atoms): 276 s on 16 vCPUs (Intel Xeon)."]}